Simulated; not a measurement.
{"formula": "Sr3NiIn3Ge2", "space_group": "P-62m", "property": "orbital make-up of the electronic states", "method": {"name": "r²SCAN, with Löwdin's projections of the states", "program": "our DFT code", "known_error": "In our tests on 61 crystals, our DFT code and VASP agreed within 0.05 eV on a centre and 1 point on a share nine times in ten, but another choice of orbitals often changes a share by 10 to 60% of itself, and typically moves a centre by 0.1 eV, or by 0.3 for an early metal's d and 0.7 for a metal's p."}, "notes": ["Our DFT code projects the states on free atoms' orbitals, made orthogonal by Löwdin's method, and our own script averages over energy, so counts and shares are approximate.", "A shell's centre is the mean energy of the middle 80% of its filled states, over all its element's atoms, and its marks are the means around their 10% and 90% points. Its count includes its share of the bonds, so a formally empty shell has one too.", "Energies are from the Fermi level, and states are counted down to −12 eV, or −17 for In 5s, In 5p, Ge 4s and Ge 4p. A shell may have gaps between its marks, so its centre is a mean and needn't be a level. Weight in a distant band can pull a mark far out, and the centre too.", "Densities of states are of both spins, and are converged to about 5%, except beside narrow peaks and in dips. Those at the Fermi level are averaged over about 0.1 eV, so beside a steep edge they take in its tail.", "The rest of the states lies in shells that aren't named, such as most elements' outer s, or in no orbital, as between the atoms. Most metals' empty p shells aren't projected on, so their neighbours' counts and shares take in part of that weight.", "The empty d shell of Sr is projected on for the shares, and not for the counts.", "The d shell of Sr is wide enough to take in part of the neighbours' states, so its weight at the Fermi level can be too high.", "These states are calculated without spin–orbit coupling, which would split In 5p."], "values": {"filled_shells": {"Ni 3d": {"electrons_per_atom": 9.0, "centre_eV": -1.23, "lower_mark_eV": -1.8, "upper_mark_eV": -0.8}, "In 5s": {"electrons_per_atom": 1.3, "centre_eV": -5.35, "lower_mark_eV": -8.2, "upper_mark_eV": -2.1}, "In 5p": {"electrons_per_atom": 2.4, "centre_eV": -2.41, "lower_mark_eV": -7.0, "upper_mark_eV": -0.3}, "Ge 4s": {"electrons_per_atom": 1.6, "centre_eV": -7.88, "lower_mark_eV": -8.9, "upper_mark_eV": -3.9}, "Ge 4p": {"electrons_per_atom": 3.5, "centre_eV": -1.61, "lower_mark_eV": -4.5, "upper_mark_eV": -0.4}}, "states_at_the_fermi_level_per_eV_per_atom": 0.37, "mean_states_per_eV_per_atom_in_ranges_from_the_fermi_level": {"−1.5 to 0 eV": 1.12, "−0.3 to 0 eV": 0.64, "0 to 0.3 eV": 0.3, "0 to 1.5 eV": 0.32}, "shares_at_the_fermi_level_percent": {"In 5p": 30, "Sr 4d": 25, "Ge 4p": 24, "Ni 3d": 10, "In 5s": 5, "the rest": 6}, "states_at_the_fermi_level_per_eV_per_atom_of_its_element": {"Sr 4d": 0.28, "Ni 3d": 0.34, "In 5s": 0.06, "In 5p": 0.33, "Ge 4s": 0.008, "Ge 4p": 0.41}}, "structure": {"cell": {"a": 7.535, "c": 4.577}, "sites": [["Sr", "3f", 0.4128, 0, 0], ["Ni", "1a", 0, 0, 0], ["In", "3g", 0.7652, 0, 0.5], ["Ge", "2d", "1/3", "2/3", 0.5]], "relaxed_in": "r²SCAN", "starting_structure": "a guess, made by putting other elements into a known structure and scaling its cell"}, "ground_state": {"method": "r²SCAN", "program": "our DFT code", "energy_above_hull_meV_per_atom": 103, "magnetic_order": "none"}, "notes_on_the_results": {"notes": ["Within 1.5 eV of the Fermi level the density of states, per eV and atom and averaged over about 0.1 eV, is highest (1.92) at −1.05 eV. It stays above half of that from −1.58 to −0.78 eV, which reaches beyond those 1.5 eV. Within 1.5 eV of the Fermi level it is lowest (0.17) at +0.60 eV."]}, "run_times": {"this_property": ["Our DFT code, r²SCAN single point with density of states, 2 runs (9 atoms, 288 k-points, 1,400-point k-mesh for the density of states): 27 to 28 s each on 16 vCPUs (AMD EPYC).", "Of these, the runs added for the analysis of the shells (methods run: r²SCAN) used 7.2 vCPU-minutes.", "Of these, the runs added for the analysis of the Fermi level (methods run: r²SCAN) used 7.5 vCPU-minutes.", "A calculation may also rest on runs that weren't added for it."]}}